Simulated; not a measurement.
{"formula": "Ba3SrB24", "space_group": "P4/mmm", "property": "plasma frequency and Fermi velocity", "method": {"name": "r²SCAN", "program": "The DFT code and BoltzTraP2 26.3.1", "known_error": "In our tests on 28 metals, its plasma frequencies missed the measured ones by 13% in the median and were mostly too high, most of all in the magnets Fe and FeSn, at 1.7 and 2.6 times the measured."}, "caution": "Some of these results are doubtful; see the notes after them.", "values": {"plasma_frequency_eV": null, "rms_fermi_velocity_1e5_m_per_s": null, "resistivity_times_mean_free_path_1e-16_ohm_m2": null}, "structure": {"cell": {"a": 4.248, "c": 16.994}, "sites": [["Ba", "1a", 0, 0, 0], ["Ba", "2g", 0, 0, 0.2513], ["Sr", "1b", 0, 0, 0.5], ["B", "2h", 0.5, 0.5, 0.0517], ["B", "2h", 0.5, 0.5, 0.1995], ["B", "2h", 0.5, 0.5, 0.303], ["B", "2h", 0.5, 0.5, 0.45], ["B", "8t", 0.2053, 0.5, 0.1256], ["B", "8t", 0.2048, 0.5, 0.3771]], "relaxed_in": "r²SCAN", "starting_structure": "a guess, made by putting other elements into another crystal's structure, and relaxing or resizing it with learned potentials"}, "ground_state": {"method": "r²SCAN", "program": "dft", "energy_above_hull_meV_per_atom": 2, "magnetic_order": "none"}, "notes_on_the_results": {"notes": ["BoltzTraP2 interpolated the bands from 459 irreducible k-points. The sums over the Fermi surface are at 300 K, without spin–orbit coupling. The plasma frequency is Drude's, unscreened. All electrons are taken to have one mean free path λ, which isn't calculated. Correlations that make electrons heavier are left out. The figures below failed a check, so they are only a guide, and aren't given as values.", "The plasma frequency is 0.32 eV in the ab plane and 0.31 along c, with a root mean square of 0.32. The root-mean-square velocity is 2.40 × 10⁵ m/s. On their own k-mesh, these sums have 0.007 states per eV and atom at the Fermi level.", "The resistivity times λ is 1200 × 10⁻¹⁶ Ω m² in the ab plane and 1300 along c, with a harmonic mean of 1300. A product of over 999 isn't given as a value, since it is only rough, and the k-mesh's noise can make it far too low.", "With under 0.02 states per eV and atom at the Fermi level the sums are unsure, since the k-meshes may miss or misjudge such small pockets of carriers. The valence and conduction bands overlap by next to nothing, if at all, so the number of carriers depends strongly on the temperature.", "The remaining notes are on the crystal's structure and ground state.", "The ground state's bands, in r²SCAN, touch or overlap only slightly, and that functional can close a real gap."]}, "run_times": {"this_property": ["r²SCAN single point with band energies, 7 runs (28 atoms, 243 k-points): from 11 s (bands at 40 k-points) to 24 s (bands at 459 k-points) on 16 vCPUs (AMD EPYC), summing to 2.2 min.", "BoltzTraP2, band interpolation and Boltzmann transport, 4 runs (28 atoms, 8 bands): from 3 s (40 irreducible k-points) to 5 s (459 irreducible k-points) on 4 vCPUs (AMD EPYC), summing to 14 s.", "Together these used 37 vCPU-minutes."]}}